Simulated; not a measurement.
{"formula": "Cs3Ge2S4", "space_group": "C2/c", "property": "orbital make-up of the electronic states", "method": {"name": "r²SCAN+rVV10, with Löwdin's projections of the states", "program": "our DFT code", "known_error": "In our tests on 61 crystals, our DFT code and VASP agreed within 0.05 eV on a centre and 1 point on a share nine times in ten, but another choice of orbitals often changes a share by 10 to 60% of itself, and typically moves a centre by 0.1 eV, or by 0.3 for an early metal's d and 0.7 for a metal's p."}, "notes": ["Our DFT code projects the states on free atoms' orbitals, made orthogonal by Löwdin's method, and our own script averages over energy, so counts and shares are approximate.", "A shell's centre is the mean energy of the middle 80% of its filled states, over all its element's atoms, and its marks are the means around their 10% and 90% points. Its count includes its share of the bonds, so a formally empty shell has one too.", "Energies are from the Fermi level, and states are counted down to −17 eV. A shell may have gaps between its marks, so its centre is a mean and needn't be a level. Weight in a distant band can pull a mark far out, and the centre too.", "Densities of states are of both spins, and are converged to about 5%, except beside narrow peaks and in dips. Those at the Fermi level are averaged over about 0.1 eV, so beside a steep edge they take in its tail.", "The empty d shell of Cs isn't projected on, though those of Ca, Sr and Ba are. So the other atoms' figures take in part of that weight, and can read up to about a fifth higher than they would beside one of those three.", "The rest of the states lies in shells that aren't named, such as most elements' outer s, or in no orbital, as between the atoms. Most metals' empty p shells aren't projected on, so their neighbours' counts and shares take in part of that weight.", "These states are calculated without spin–orbit coupling, which would split Cs 5p."], "caution": "The crystal's structure or ground state is in some doubt; see the notes after the results.", "structure": {"cell": {"a": 12.693, "b": 10.567, "c": 9.551, "beta": 103.01}, "sites": [["Cs", "4e", 0, 0.128, 0.25], ["Cs", "8f", 0.1456, 0.3597, 0.6519], ["Ge", "8f", 0.1841, 0.1203, 0.9327], ["S", "8f", 0.1345, 0.3103, 0.0313], ["S", "8f", 0.1797, 0.0385, 0.5838]], "relaxed_in": "r²SCAN+rVV10", "starting_structure": "a guess, made by putting other elements into a known structure and scaling its cell"}, "values": {"filled_shells": {"Cs 5p": {"electrons_per_atom": 6.0, "centre_eV": -8.95, "lower_mark_eV": -9.2, "upper_mark_eV": -8.5}, "Ge 4s": {"electrons_per_atom": 1.6, "centre_eV": -7.91, "lower_mark_eV": -14.0, "upper_mark_eV": -1.1}, "Ge 4p": {"electrons_per_atom": 2.2, "centre_eV": null, "lower_mark_eV": null, "upper_mark_eV": -1.1}, "S 3p": {"electrons_per_atom": 4.8, "centre_eV": -2.68, "lower_mark_eV": -5.9, "upper_mark_eV": -1.3}}, "states_at_the_fermi_level_per_eV_per_atom": 0.39, "mean_states_per_eV_per_atom_in_ranges_from_the_fermi_level": {"−1.5 to 0 eV": 0.29, "−0.3 to 0 eV": 0.33, "0 to 0.3 eV": 0.33, "0 to 1.5 eV": 0.075}, "shares_at_the_fermi_level_percent": {"S 3p": 55, "Ge 4p": 20, "Ge 4s": 19, "the rest": 6}, "states_at_the_fermi_level_per_eV_per_atom_of_its_element": {"Ge 4s": 0.33, "Ge 4p": 0.35, "S 3p": 0.48}}, "ground_state": {"method": "r²SCAN+rVV10", "program": "our DFT code", "energy_above_hull_meV_per_atom": 177, "magnetic_order": "none"}, "notes_on_the_results": {"notes": ["Part of Ge 4p lies far down, among the s bands, which pull its lower mark down to −13.0 eV, and can pull its centre too, which comes out at −4.85 eV, so neither is given as a value.", "Within 1.5 eV of the Fermi level the density of states, per eV and atom and averaged over about 0.1 eV, is highest (1.30) at the lower end of that range. Within 1.5 eV of the Fermi level it is lowest (0.000) at +1.15 eV.", "The remaining notes are on the crystal's structure and ground state.", "The crystal's relaxation moved far from the starting structure."]}, "run_times": {"this_property": ["Our DFT code, r²SCAN+rVV10 single point with density of states (18 atoms, 100 k-points, 448-point k-mesh for the density of states): 2.6 min on 16 vCPUs (Intel Xeon)."]}}